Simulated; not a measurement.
{"formula": "Rb4P2O7", "space_group": "P6_3/mmc", "property": "Bader charges", "method": {"name": "r²SCAN, with Bader's analysis of the density", "program": "our DFT code", "known_error": "In our tests on over 100 crystals, our DFT code's and VASP's mean charges of an element differed by 0.01 e in the median, and by about 0.3 e at most, in perchlorates, where our DFT code's match a calculation with all the electrons."}, "notes": ["Sites are numbered by element in the order of the structure's list, and are given only where an element's atoms differ by 0.05 e or more.", "A Bader charge is not an oxidation state: in a salt it's usually smaller, and in an alloy it also counts how the atoms share the space.", "Our own script averages the atoms' charges, and gives any maximum of the density on a bond between two like atoms of a non-metal or metalloid to those atoms.", "The remaining notes are on the crystal's structure and ground state.", "The gap in r²SCAN is typically 20 to 30% too narrow, by our tests."], "caution": "The crystal's structure or ground state is in some doubt; see the notes after the results.", "values": {"mean_charges_e": {"Rb": 0.88, "P": 3.86, "O": -1.61}, "charges_of_unlike_sites_e": {"O1": -1.66, "O2": -1.6}, "mean_basin_volumes_Å3": {"Rb": 26.1, "P": 2.9, "O": 18.1}}, "structure": {"cell": {"a": 6.154, "c": 15.254}, "sites": [["Rb", "2a", 0, 0, 0], ["Rb", "2b", 0, 0, 0.25], ["Rb", "4f", "1/3", "2/3", 0.5812], ["P", "4f", "1/3", "2/3", 0.1443], ["O", "2c", "1/3", "2/3", 0.25], ["O", "12k", 0.1963, 0.3926, 0.1162]], "relaxed_in": "r²SCAN", "starting_structure": "a guess, made by putting other elements into another crystal's structure, and relaxing or resizing it with learned potentials"}, "ground_state": {"method": "r²SCAN", "program": "our DFT code", "energy_above_hull_meV_per_atom": 0, "magnetic_order": "none"}, "notes_on_the_results": {"notes": ["The basins leave out 5% of the cell, where the density is under 0.001 electrons per bohr³.", "The remaining notes are on the crystal's structure and ground state.", "Learned potentials relaxed some other structures of this formula and put them higher, and DFT didn't calculate them, so one may still be lower."]}, "run_times": {"this_property": ["Our DFT code, r²SCAN single point with Bader charges (26 atoms, 108 k-points): 67 s on 4 vCPUs (Intel Xeon)."]}}